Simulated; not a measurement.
{"formula": "Fr2LiSbAt6", "space_group": "Fm-3m", "property": "relaxed structure and formation energy", "method": {"name": "r²SCAN+rVV10", "program": "our DFT code", "known_error": "On compounds with a large volume per atom in our tests, it missed measured formation enthalpies by 0.06 eV per atom and volumes by 1.7% on average."}, "notes": ["A learned potential took the relaxation's first steps, and DFT finished it. No distortion of lower symmetry was looked for, except any that an order of spins or orbitals brings, so the crystal may be unstable against one.", "The values with spin–orbit coupling rest on a further run, with no atom moved. All the others leave it out. In our tests on six compounds, our DFT code and VASP differed by 0.01 eV per atom on average in the coupling's effect on the formation energy.", "The hull is built from a list of measured and predicted phases of these elements, in the same method. Most of those were relaxed by a learned potential and then loosely by DFT, which in a few left the potential's cell as it was.", "Our list of phases has no other structure of this formula, so none was compared.", "Nearly all the compounds of At and Fr from which the hull is built are copies of like elements' compounds, so a missing competing phase is likelier than usual.", "Spin–orbit coupling, left out unless a result names it, is strong in At. In our r²SCAN tests it raised four astatides' formation energies by 0.2 eV per At atom, lowered KAtF₄'s by as much, and narrowed the astatides' gaps by up to 0.9 eV.", "Astatine and francium have no stable isotopes, so this crystal is radioactive.", "The gap in r²SCAN+rVV10 is typically 20 to 30% too narrow, by our tests.", "With spin–orbit coupling a gap in r²SCAN+rVV10 is usually too narrow, so it needn't be nearer the real one than the gap without."], "structure": {"cell": {"a": 12.215}, "sites": [["Fr", "8c", 0.25, 0.25, 0.25], ["Li", "4a", 0, 0, 0], ["Sb", "4b", 0.5, 0.5, 0.5], ["At", "24e", 0.2472, 0, 0]], "relaxed_in": "r²SCAN+rVV10", "before_relaxation": {"source": "a guess, made by putting other elements into another crystal's structure, with its cell estimated from like compounds, by learned potentials and a fit to DFT's volumes", "space_group": "Fm-3m", "cell": {"a": 12.526}, "sites": [["Fr", "8c", 0.25, 0.25, 0.25], ["Li", "4a", 0, 0, 0], ["Sb", "4b", 0.5, 0.5, 0.5], ["At", "24e", 0.2485, 0, 0]]}}, "values": {"formation_energy_eV_per_atom": -0.942, "energy_above_hull_meV_per_atom": 35, "band_gap_eV": 1.44, "gap_is_direct": false, "least_direct_gap_eV": 1.87, "density_g_per_cm3": 6.69, "volume_Å3_per_atom": 45.56, "magnetic_order": "none", "formation_energy_with_spin_orbit_eV_per_atom": -0.847, "band_gap_with_spin_orbit_eV": 0.9, "least_direct_gap_with_spin_orbit_eV": 1.2, "dimensions_of_bonding": 3, "is_polar": false, "nearest_neighbours_Å": {"Li–At": 3.02, "Sb–At": 3.09, "Fr–At": 4.32}, "neighbours": {"Fr": "12 At at 4.32 Å [FrAt₁₂ cuboctahedron]", "Li": "6 At at 3.02 Å [LiAt₆ octahedron]", "Sb": "6 At at 3.09 Å [SbAt₆ octahedron]", "At": "1 Li at 3.02 Å, 1 Sb at 3.09 Å and 4 Fr at 4.32 Å"}, "lowest_mixture_of_other_formulas": [{"formula": "Fr3Sb2At9", "space_group": "C2/c", "share_of_atoms": 0.7, "formation_energy_eV_per_atom": -0.844, "structure_is_by_analogy": true}, {"formula": "FrLi2At3", "space_group": "Cmcm", "share_of_atoms": 0.3, "formation_energy_eV_per_atom": -1.286, "structure_is_by_analogy": true}], "energy_above_that_mixture_meV_per_atom": 35}, "notes_on_the_results": {"notes": ["The formation energy is relative to bcc Fr (a calculated form, as the solid has never been made), bcc Li, rhombohedral Sb and solid At₂ (a calculated form, as the solid has never been made).", "The relaxed crystal is itself among the listed phases, one built by analogy with a form of Cs₂LiSbI₆.", "No moments survive from a start with parallel spins.", "The band gap is indirect, from X to L. The least direct gap lies at a point near k = (0.49, 0.44, 0.44). Here k is in the reciprocal axes of the conventional cell."]}, "run_times": {"relaxation_and_ground_state": ["The learned potential PET-MAD, first guess at the structure, which DFT may not use (10 atoms): 10 s on 4 vCPUs (AMD EPYC).", "Our DFT code, r²SCAN+rVV10 single point, 2 runs (10 atoms): 22 s (16 k-points) and 95 s (3×3×3 k-mesh, spin-polarised) on 4 vCPUs (Intel Xeon).", "Our DFT code, r²SCAN+rVV10 relaxation (10 atoms, 3×3×3 k-mesh, 16 steps): 5.8 min on 4 vCPUs (Intel Xeon).", "Our DFT code, r²SCAN+rVV10 relaxation (10 atoms, 5×5×5 k-mesh, 2 steps): 11 s on 16 vCPUs (AMD EPYC).", "Our DFT code, r²SCAN+rVV10 single point with band energies, 4 runs (10 atoms, 3×3×3 k-mesh): from 20 s (bands at 7 k-points) to 50 s (bands at 22 k-points) on 4 vCPUs (Intel Xeon), summing to 1.9 min.", "Our DFT code, r²SCAN+rVV10+SOC single point with band energies, 2 runs (10 atoms, 16 k-points): 64 s (bands at 9 k-points) and 2.2 min (with a search for the band edges over many further k-points) on 16 vCPUs.", "Together these used 95 vCPU-minutes."]}}